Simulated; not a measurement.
{"film": "amorphous InGaZnO₄ of low density (4.75 g/cm³)", "defect": "one H in an oxygen vacancy", "series": "Single H atoms in oxygen vacancies in amorphous InGaZnO₄ of low density (4.75 g/cm³), from site to site", "method": "Plane-wave PAW DFT in our DFT code, at the one k-point (¼, ¼, ¼) and at the film's own fixed lattice. r²SCAN found the structures, with the middle of a smooth cutoff at 330 eV in the searches and then at 540 eV. HSE06, DD-PBE0 and HISS are single points at those structures, at 510 eV. DD-PBE0 has 1/ε∞ = 0.337 of exact exchange, by the film's calculated ε∞, and HISS is a double range-separated hybrid. An even number of electrons was relaxed without spin, and then tested for a lower magnetic state in r²SCAN, but in the hybrids only at saddles with a narrow gap. \"HSE06, relaxed\" is no single point, but has each structure converged again in HSE06. At each charge DFT relaxed starting structures about the site, and for a full shell that stayed there a learned potential proposed more. The lowest form at the site was taken, which needn't be the lowest in the cell. Where hops were searched, it then settled, step by step, into any lower minimum that it reaches with its electrons kept, either over less than 0.2 eV or, if that minimum is no hop away, by a way no higher than its lowest hop. Values are for the settled form unless they say otherwise. Only forms with the H on metal were searched, and a hydroxyl beside trapped electrons may lie lower. Further electrons count as the defect's if a metal within 4.2 Å of the H has a good share of them, so their trap may be a new bond beside it. Some starts at −1 moved metals or an O by 1 to 3 Å to make room for one, and how fast such a form arises is unknown. The learned potential followed up only the first round of those starts, and only where that gave a new or lower form. A hop moves an O or H by over 1.5 Å to another site, or changes what an H is bonded to. It keeps any trapped electrons at every minimum and saddle on its way, and in r²SCAN has a barrier back of at least 0.15 eV. Its barrier is r²SCAN's highest saddle over the start, with no zero-point energy or correction for images. Where it has several, those within 0.1 eV of that one were tested too, and some lower ones, as where its prefactor is large. Its rate adds the waiting time over any of them that lengthens the wait by a quarter or more in some method. An untested one may still be the slowest. A rate is along that one way, and counts no time in any minimum but the start. A hop's end may fall further. A single hop may be undone, so these aren't the activation energies of diffusion. Climbing-image nudged elastic bands (NEBs) ran towards the likeliest neighbouring minima. A saddle was sought at each hump, and any that converged was relaxed down both sides, until saddles, or NEBs with no hump, joined the two ends, or a few rounds had run. The lowest hops found are given, with each sort of end in turn. Rates are from harmonic transition-state theory with quantum modes and no thermal expansion, times Skodje and Truhlar's tunnelling factor for a parabolic barrier. A prefactor is one saddle's rate divided by exp(−barrier/kT), so it includes the zero-point energy, which the barrier leaves out. Every method's rate has r²SCAN's prefactor, in which any other mode within 15 cm⁻¹ of zero counts as 15. The modes are the whole cell's, at the lower cutoff. Structures and charges are r²SCAN's. In, Ga and Zn count as bonded to O within 2.65, 2.35 and 2.5 Å, and to H within 2.45, 2.2 and 2.25. A bond to O is broken or made if it passes that by 0.15 Å on both sides. Coordinates are in Å from the O, the vacant site, the H or the middle of two H.", "film's_making": "The film is modelled by 8 cubic, periodic and stoichiometric cells of 168 atoms, with no surface and no hydrogen of their own. A learned potential cooled each from a melt, at 10 K/ps from 1,900 to 700 K, in a swollen box that it then released, which left it less dense, with wider voids. r²SCAN relaxed the cells to zero pressure, though a cube keeps a shear stress of about 1 GPa, and aged them: it put a vacancy (neutral, and +2) or a proton at each O, or a hydride beside each metal atom, relaxed, undid that and relaxed again, and kept any form that was over 0.04 eV lower with no O–O or metal–metal bond. A wider search can still find lower ones. A sputtered or ALD film isn't made so, and its structure may differ.", "known_errors": "At 34 sites r²SCAN's search was repeated with twice the effort and another seed. Of their 50 lowest barriers, 37 stayed within 0.05 eV. The rest moved by a median of 24%, and three several-fold, mostly as the defect began in another form. At the full cutoff and with opposite finite differences, 12 hops' r²SCAN prefactors moved by 0.08 of a decade (root mean square; 20%), but the harmonic approximation itself wasn't tested. Converged again in cells eight times as large, in r²SCAN at the lower cutoff, 61 barriers moved by 0.10 eV (root mean square; 12% of their mean), and most where the defect rearranges the film widely. Nine more had saddles whose filled level lay over r²SCAN's conduction edge or within 0.3 eV of it, and at least four of those ionised. Even with their electrons kept at the defect, the nine fell by 25% on average (17% in HSE06 at those structures), and two by over 75%. At the same structures, 31 r²SCAN barriers differed in VASP by 0.05 eV (root mean square; 6%). Against the RPA at the same structures, 36 barriers of defects with H were on average 12% lower in r²SCAN, and 7 to 8% in HSE06 and DD-PBE0, while HISS's scattered by 12%. For 24 of bare vacancies, the root mean square difference was 5% in HSE06 and DD-PBE0, 10% in r²SCAN and 14% in HISS.", "lab_check": "We found no measured barrier or rate that is known to be this defect's, so these values are unchecked. Models of films' anneals and transistors' drift that were built on like calculations have missed their tests against measurements.", "cell": {"atoms": "In24 Ga24 Zn24 O96", "side_Å": 13.92, "film's_density_g/cm³": 4.75}, "site": "cell 1, site 143 (In3), an O that was chosen at random, apart from its cell's others", "charges": [{"charge": "+1", "start": {"vacant_O_site_in_the_perfect_film": {"its_metals_(and_how_many_O_each_has)": "In at 2.11 Å (5 O), In at 2.14 Å (5 O), In at 2.26 Å (5 O)", "Bader_charge_e": -1.26, "electron's_potential_energy_over_the_mean_at_O_eV": 0.49}, "hydrogen_is": "H on metal", "hydrogen": [{"nearest_O_Å": 2.695, "its_metals": "In at 1.92 Å (4 O), In at 1.97 Å (4 O)", "Bader_charge_e": -0.45}]}, "search": "36 relaxations at neighbouring places, 25 NEBs and 40 saddles", "hops": [{"hop": "from H on metal to a hydroxyl", "saddles_on_the_way": 1, "H_moves_Å": [2.84], "film's_change": {"furthest_move": "O by 0.52 Å", "move_over_0.5_Å": "1 O"}, "saddle": {"its_unstable_mode_moves_most": "H", "hydrogen": [{"nearest_O_Å": 1.426, "next_O_Å": 2.66, "between_those_O_Å": 3.48, "nearest_O's_metals": "Zn at 1.91 Å (3 O), Zn at 1.99 Å (4 O), In at 2.30 Å (4 O)", "its_metals": "In at 2.02 Å (4 O), In at 2.15 Å (4 O)", "Bader_charge_e": -0.07}], "atoms_within_3.5_Å_of_the_moving_H_xyz": "H 0.00 0.00 0.00; O 0.89 0.55 -0.96; In -0.83 -0.79 -1.66; In -1.35 -0.34 1.64; Zn 2.41 -0.08 0.00; O -0.02 1.34 2.30; O -2.70 1.03 0.73; O -2.02 0.89 -2.05; Zn 1.19 2.20 -2.04; O 2.70 -0.02 1.87; In -1.71 2.85 0.93", "imaginary_wavenumber_cm⁻¹": 1358}, "end": {"hydrogen_is": "a hydroxyl", "hydrogen": [{"nearest_O_Å": 0.971, "next_O_Å": 2.48, "between_those_O_Å": 3.3, "nearest_O's_metals": "Zn at 1.93 Å (3 O), Zn at 1.97 Å (4 O)", "Bader_charge_e": 0.59}], "trapped_electrons": {"of_the_highest_filled_level": "In with 3 O has 25% (and gains 0.75 e), In with 4 O has 13% (and gains 0.34 e)", "closest_of_those_metals": "In–In at 2.99 Å, against 3.55 in the perfect film"}}, "end_over_the_start_eV": {"r²SCAN": -0.27, "HSE06": -0.34, "DD-PBE0": -0.29, "HISS": -0.22, "HSE06, relaxed": -0.34}, "barrier_eV": {"r²SCAN": 1.29, "HSE06": 1.37, "DD-PBE0": 1.51, "HISS": 1.66, "HSE06, relaxed": 1.38}, "barrier's_range_across_methods": {"eV": 0.37, "percent_of_their_mean": 25}, "zero-point_change_eV": -0.09, "rates": {"100 °C": {"prefactor_THz": 880.0, "log10_of_the_rate_per_second": {"r²SCAN": -2.5, "HSE06": -3.6, "DD-PBE0": -5.4, "HISS": -7.4, "HSE06, relaxed": -3.6}, "range_in_decades": 5.0, "H's_rate_over_D's": 4.5}, "250 °C": {"prefactor_THz": 230.0, "log10_of_the_rate_per_second": {"r²SCAN": 1.9, "HSE06": 1.1, "DD-PBE0": -0.2, "HISS": -1.6, "HSE06, relaxed": 1.1}, "range_in_decades": 3.5, "H's_rate_over_D's": 2.2}, "400 °C": {"prefactor_THz": 140.0, "log10_of_the_rate_per_second": {"r²SCAN": 4.5, "HSE06": 3.9, "DD-PBE0": 2.9, "HISS": 1.8, "HSE06, relaxed": 3.9}, "range_in_decades": 2.7, "H's_rate_over_D's": 1.8}}}, {"hop": "H moves among the metals", "saddles_on_the_way": 1, "H_moves_Å": [4.3], "film's_change": {"furthest_move": "In by 1.04 Å", "move_over_0.5_Å": "3 In, 3 O and 2 Zn", "bonds_broken": "2 In–O and 1 Zn–O", "bonds_made": "2 In–O and 1 Zn–O"}, "saddle": {"its_unstable_mode_moves_most": "In", "hydrogen": [{"nearest_O_Å": 2.465, "its_metals": "In at 1.77 Å (3 O), Zn at 1.89 Å (4 O), Zn at 2.18 Å (4 O)", "Bader_charge_e": -0.38}], "moving_O's_metals": "In at 2.06 Å (5 O), In at 2.08 Å (5 O), In at 2.10 Å (3 O)", "atoms_within_3.5_Å_of_the_moving_O_xyz": "O 0.00 0.00 0.00; In -0.93 -1.73 0.61; In 1.98 -0.62 0.16; In -0.88 1.76 0.76; O -2.19 -0.16 1.46; H 0.32 2.77 -0.06; O 2.47 1.34 -0.46; O 1.09 -2.61 0.70; Zn 1.51 2.67 -1.53", "imaginary_wavenumber_cm⁻¹": 60}, "end": {"hydrogen_is": "H on metal", "hydrogen": [{"nearest_O_Å": 2.394, "its_metals": "In at 1.77 Å (3 O), Zn at 1.87 Å (4 O)", "Bader_charge_e": -0.37}]}, "end_over_the_start_eV": {"r²SCAN": 0.95, "HSE06": 1.14, "DD-PBE0": 1.18, "HISS": 1.28}, "barrier_eV": {"r²SCAN": 1.3, "HSE06": 1.59, "DD-PBE0": 1.72, "HISS": 1.88, "HSE06, relaxed": 1.47}, "barrier's_range_across_methods": {"eV": 0.58, "percent_of_their_mean": 37}, "zero-point_change_eV": -0.07, "rates": {"100 °C": {"prefactor_THz": 350.0, "log10_of_the_rate_per_second": {"r²SCAN": -3.0, "HSE06": -6.9, "DD-PBE0": -8.6, "HISS": -10.9, "HSE06, relaxed": -5.3}, "range_in_decades": 7.8, "H's_rate_over_D's": 0.9}, "250 °C": {"prefactor_THz": 300.0, "log10_of_the_rate_per_second": {"r²SCAN": 1.9, "HSE06": -0.8, "DD-PBE0": -2.1, "HISS": -3.6, "HSE06, relaxed": 0.3}, "range_in_decades": 5.6, "H's_rate_over_D's": 0.9}, "400 °C": {"prefactor_THz": 280.0, "log10_of_the_rate_per_second": {"r²SCAN": 4.7, "HSE06": 2.5, "DD-PBE0": 1.6, "HISS": 0.4, "HSE06, relaxed": 3.5}, "range_in_decades": 4.3, "H's_rate_over_D's": 0.9}}, "notes": ["At the end, relaxing in HSE06 led to another structure, with a move of 0.5 Å, so that has no value."]}, {"hop": "from H on metal to a hydroxyl", "saddles_on_the_way": 1, "H_moves_Å": [3.18], "film's_change": {"furthest_move": "In by 0.79 Å", "move_over_0.5_Å": "3 In, 3 O and 1 Ga", "bonds_broken": "2 In–O", "bonds_made": "1 In–O"}, "saddle": {"its_unstable_mode_moves_most": "H", "hydrogen": [{"nearest_O_Å": 1.511, "its_metals": "In at 1.91 Å (3 O), In at 2.18 Å (4 O)", "Bader_charge_e": -0.08}], "atoms_within_3.5_Å_of_the_moving_H_xyz": "H 0.00 0.00 0.00; O -1.45 0.31 -0.29; In 1.52 0.44 -1.06; In 0.34 0.58 2.07; O -0.22 -1.89 -1.51; Ga -1.13 2.11 -0.46; O -0.35 -1.34 2.05; O 0.30 2.12 -1.62; O -0.31 2.38 1.22; In -0.53 -2.72 0.52; Ga -3.08 -0.46 0.01; O 2.36 -1.20 -2.11", "imaginary_wavenumber_cm⁻¹": 1181}, "end": {"hydrogen_is": "a hydroxyl", "hydrogen": [{"nearest_O_Å": 0.989, "next_O_Å": 1.66, "between_those_O_Å": 2.61, "nearest_O's_metals": "Ga at 1.88 Å (4 O), Ga at 1.89 Å (4 O)", "Bader_charge_e": 0.63}], "trapped_electrons": {"of_the_highest_filled_level": "In with 3 O has 21% (and gains 0.66 e), In with 4 O has 17% (and gains 0.45 e)", "closest_of_those_metals": "In–In at 2.93 Å, against 3.55 in the perfect film"}}, "end_over_the_start_eV": {"r²SCAN": -0.29, "HSE06": -0.34, "DD-PBE0": -0.33, "HISS": -0.28, "HSE06, relaxed": -0.35}, "barrier_eV": {"r²SCAN": 1.53, "HSE06": 1.73, "DD-PBE0": 1.83, "HISS": 2.0, "HSE06, relaxed": 1.64}, "barrier's_range_across_methods": {"eV": 0.47, "percent_of_their_mean": 27}, "zero-point_change_eV": -0.08, "rates": {"100 °C": {"prefactor_THz": 860.0, "log10_of_the_rate_per_second": {"r²SCAN": -5.7, "HSE06": -8.5, "DD-PBE0": -9.8, "HISS": -12.1, "HSE06, relaxed": -7.2}, "range_in_decades": 6.4, "H's_rate_over_D's": 2.8}, "250 °C": {"prefactor_THz": 350.0, "log10_of_the_rate_per_second": {"r²SCAN": -0.2, "HSE06": -2.1, "DD-PBE0": -3.1, "HISS": -4.7, "HSE06, relaxed": -1.2}, "range_in_decades": 4.6, "H's_rate_over_D's": 1.9}, "400 °C": {"prefactor_THz": 250.0, "log10_of_the_rate_per_second": {"r²SCAN": 3.0, "HSE06": 1.4, "DD-PBE0": 0.7, "HISS": -0.6, "HSE06, relaxed": 2.1}, "range_in_decades": 3.5, "H's_rate_over_D's": 1.6}}}]}], "note_on_the_runs": "A run of rough relaxations has up to four, with the time of all and the steps of the longest.", "run_times": ["rough r²SCAN relaxations of a search, in our DFT code, 9 runs (168 atoms): 394 to 640 s each on 8 vCPUs (AMD EPYC).", "rough r²SCAN bands, with their saddles and descents, in our DFT code, 25 runs (168 atoms): 388 to 3,101 s each on 8 vCPUs (AMD EPYC).", "r²SCAN saddle search and single point, in our DFT code, 3 runs (168 atoms): 407 to 452 s each on 8 vCPUs (AMD EPYC, Intel Xeon).", "single points in HSE06, DD-PBE0, HISS, with the search for lower states, in our DFT code, 6 runs (168 atoms): 43 to 75 s each on one H200.", "HSE06 saddle search and single point, in our DFT code, 3 runs (168 atoms): 33 to 94 s each on one H200.", "r²SCAN relaxation and single point, in our DFT code, 3 runs (168 atoms): 306 to 432 s each on 8 vCPUs (AMD EPYC).", "HSE06 relaxation and single point, in our DFT code, 3 runs (168 atoms): 26 to 32 s each on one H200.", "the whole cell's rough r²SCAN force constants, by finite differences, in our DFT code, 4 runs (168 atoms): 229 to 264 s each on one H200."]}